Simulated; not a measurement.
{"reaction": "WOF4 + SiCl(CH3)3 → W(Si(CH3)3(O))ClF4", "what": "Addition in the gas: the Si–Cl bond of SiCl(CH3)3 adds across W=O, with Cl going to W.", "abbreviations": {"Si(CH3)3(O)": "trimethylsiloxide, bound by O"}, "about": "One reaction of two uncharged molecules in the gas. The first is a precursor for atomic layer or chemical vapour deposition, a fragment of one or the product of its earlier exchanges, and the other a co-reactant, etchant, by-product or radical that it may meet. Such reactions run where doses overlap, and are only analogues of those on a surface. The reaction was listed by rule, so the same pair may react faster in another way, and its molecules may never have been made. Each is taken as a monomer, though some, such as BH3 and many of Al's, dimerise. Formulas show which atoms are joined, and no multiple bonds.", "method": {"program": "PySCF 2.15.1, in Gaussian basis sets with density fitting. Elements beyond Kr have scalar-relativistic core potentials, and lighter ones no relativity.", "search": "The learned potential OrbMol-v2 searched each molecule's shapes, conformers and spins. It sought the path from random guesses with the bonds half made, and by drawing the free molecules together, and followed each saddle down on both sides. Isomers of one complex are taken to interconvert freely.", "structures": "The lowest few forms of each molecule and the lowest path's saddles were relaxed in ωB97X-D3(BJ), in def2-TZVP with def2-SVP on C and H. So were that path's intermediates, and the reactants' complex and the deepest one where the potential binds them by over 34 kJ/mol, in one whole spin. That functional also gave the harmonic vibrations (by finite differences), the dipoles, the Mayer bond orders and the Hirshfeld charges, whose free atoms are spherical, spin-restricted Hartree–Fock ones.", "energies": "Single points on those structures in def2-TZVPD, with no counterpoise correction. ωB97M-V is the main method, and each molecule has the spin that is lowest in it. Open shells are unrestricted, and so is a singlet saddle, pair's complex or molecule with a partly filled d shell, where ωB97X-D3(BJ) finds that lower. Those states were tested for stability only in that functional, from which the others start. The d⁰ molecules of Cr, Ru and Os were tested too, unless a doubt says otherwise, but are taken as open shells only where all four functionals prefer that by 8 kJ/mol or more, since exact exchange favours it. Other singlet molecules are restricted and untested. r²SCAN has no exact exchange, and usually puts barriers too low. Spin–orbit coupling is left out, but for the levels of free O, OH and halogen atoms, which are from separate first-order PBE0 runs in our DFT code.", "thermal_terms": "Ideal gases at 1 bar, of rigid rotors with unscaled harmonic vibrations, each in one conformer. The entropy of modes under about 100 cm⁻¹ is damped by Grimme's formula. All the methods share these terms.", "rates": "Transition-state theory from the free reactants over each saddle, with Eckart's tunnelling. That is in series with their meeting, as hard spheres 5 Å across, and with the products' parting, by detailed balance with such a meeting (or for a single product, with its falling apart at kT/h). They're forward rates, in the limit of high pressure, with any complex in a steady state. An error of 10 kJ/mol changes one eightfold at 300 °C. The shared entropies' error can be tenfold too, and isn't in the spread."}, "known_errors": ["Against measurements on small molecules, ωB97M-V missed three of our five marks. Its reaction enthalpies are off by 7 kJ/mol on average (8%) in 27 cases with no transition metal, which passed, and by 20 (24%) in 14 with one, which missed. Its 16 rates of abstraction are off threefold on average, which passed. Its 12 other rates are off twentyfold, and their changes between like cases by 106%, which missed. The worst are its only two of transition metals: Ti(NMe2)4 with NH3 is ten million times too slow, for no known reason, and Fe(CO)4 with H2, which changes spin, 20,000 times too fast. Its 20 activation energies are off by 7 kJ/mol (42%), which missed. In that order CCSD(T), which lacks that Ti case, is off by 6%, 16%, elevenfold, eightfold and 21%. Four more cases have no calculated rate. Nearly all the rates are of silanes and germanes, and none is of Mo, W, Ru, Rh or Ir, nor of an exchange between centres, a silylation, an addition to an oxo or a transfer of O.", "In 47 random cases with a rate, most of them small, a separate search from other random starts gave one over ten times higher in 1 (2%), by 300,000 times, and over ten times lower in 2.", "DFT refines only the potential's lowest saddle for a stage, unless that fails. "], "molecules": {"WOF4": {"spin": "singlet", "charges_e": ["W +1.01"], "dipole_D": 0.39, "symmetry_number": 4}, "SiCl(CH3)3": {"spin": "singlet", "reacting_bonds": ["Si–Cl 2.08 Å, order 1.09"], "charges_e": ["Si +0.39"], "dipole_D": 2.32, "symmetry_number": 3}, "W(Si(CH3)3(O))ClF4": {"spin": "singlet", "reacting_bonds": ["W–Cl 2.30 Å, order 1.08", "Si–O 1.71 Å, order 0.82"], "charges_e": ["W +0.89", "Si +0.47"], "dipole_D": 5.61, "symmetry_number": 1}}, "the_parted_bond_in_the_product": "Si–Cl 3.77 Å, order 0.00", "reaction_enthalpy_at_298_K_kJ_mol": {"ωB97M-V": -43.5, "PW6B95-D3(BJ)": -51.9, "PBE0-D3(BJ)": -48.0, "r²SCAN-D4": -58.0, "range": "14.5 kJ/mol, 29% of their mean size", "signs": "agree"}, "of_which_zero_point_kJ_mol": 3.8, "reaction_entropy_at_298_K_J_mol_K": -154.9, "ωB97M-V_reaction_free_energy_at_1_bar_kJ_mol": {"100 °C": 15.4, "200 °C": 32.2, "300 °C": 49.0, "400 °C": 65.8}, "paths": [{"whole_spin": "singlet", "tries": 128, "path": "The lowest found. A lower one may exist.", "stages": [{"saddle_between": "the reactants' complex and the product, by descents on the potential, whose saddle is like this one", "imaginary_mode_cm-1": "192i", "enthalpy_over_the_free_reactants_at_298_K_kJ_mol": {"ωB97M-V": 79.9, "PW6B95-D3(BJ)": 74.5, "PBE0-D3(BJ)": 79.0, "r²SCAN-D4": 73.0, "range": "6.9 kJ/mol, 9% of their mean size", "signs": "agree"}, "of_which_zero_point_kJ_mol": 3.6, "entropy_at_298_K_J_mol_K": -179.7, "parting": ["Si–Cl 2.50 Å, order 0.48"], "forming": ["W–Cl 2.45 Å, order 0.67", "Si–O 2.00 Å, order 0.49"], "charge_on_the_first_reactants_atoms_e": -0.14, "structure_Å": "W 0.00 0.00 0.00; F 0.74 -1.66 0.38; F -0.51 1.69 -0.57; F 0.62 -0.27 -1.74; F 1.47 0.77 0.79; O -1.17 -0.06 1.29; C -3.61 0.96 1.64; H -4.68 0.95 1.89; H -3.48 1.60 0.75; H -3.04 1.40 2.46; Si -3.04 -0.77 1.23; C -2.53 -1.97 2.56; H -3.41 -2.48 2.97; H -1.87 -2.73 2.12; H -1.97 -1.48 3.37; C -4.51 -1.58 0.39; H -5.31 -1.66 1.14; H -4.27 -2.60 0.03; H -4.88 -0.99 -0.46; Cl -1.97 -1.03 -1.02"}]}], "rates": {"°C": [100, 200, 300, 400], "log10_rate_constant_cm3_per_molecule_and_s": {"ωB97M-V": [-27.1, -24.6, -23.0, -21.8], "PW6B95-D3(BJ)": [-26.3, -24.0, -22.5, -21.4], "PBE0-D3(BJ)": [-26.9, -24.5, -22.9, -21.7], "r²SCAN-D4": [-26.1, -23.8, -22.3, -21.2], "range": [1.0, 0.8, 0.7, 0.6]}, "ωB97M-V_log10_chance_per_collision": [-17.5, -15.0, -13.4, -12.3], "ωB97M-V_limited_at_300_°C_by": "a saddle", "ωB97M-V_tunnelling_factor_at_the_highest_saddle": [1.0, 1.0, 1.0, 1.0]}, "doubts": ["A single product has to lose its energy in collisions, so at a reactor's low pressure the rate can be far lower, or the product may fall apart in another way."], "run_times": ["search over shapes, conformers and spins, with the learned potential OrbMol-v2, 3 runs (6 to 20 atoms): 18 to 115 s each on 4 vCPUs (AMD EPYC).", "ωB97X-D3(BJ) relaxations and vibrations, and single points in four functionals, in PySCF, 2 runs (6 to 14 atoms): 185 to 279 s each on 8 vCPUs (AMD EPYC, Intel Xeon).", "ωB97X-D3(BJ) relaxations and vibrations, and single points in four functionals, in PySCF (20 atoms): 3,289 s on 16 vCPUs (AMD EPYC).", "search for a reaction's path, with the learned potential OrbMol-v2, 2 runs (20 atoms): 310 to 784 s each on 16 vCPUs (AMD EPYC, Intel Xeon).", "ωB97X-D3(BJ) saddle search and vibrations, and single points in four functionals, in PySCF (20 atoms): 1,641 s on 16 vCPUs (AMD EPYC)."]}